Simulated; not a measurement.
{"formula": "Ti3Rh4Zn", "space_group": "R-3m", "property": "Bader charges", "method": {"name": "r²SCAN, with Bader's analysis of the density", "program": "our DFT code", "known_error": "In our tests on over 100 crystals, our DFT code's and VASP's mean charges of an element differed by 0.01 e in the median, and by about 0.3 e at most, in perchlorates, where our DFT code's match a calculation with all the electrons."}, "notes": ["Sites are numbered by element in the order of the structure's list, and are given only where an element's atoms differ by 0.05 e or more.", "A Bader charge is not an oxidation state: in a salt it's usually smaller, and in an alloy it also counts how the atoms share the space.", "Our own script averages the atoms' charges, and gives any maximum of the density on a bond between two like atoms of a non-metal or metalloid to those atoms.", "Electrons between the atoms, as in an electride, count as an atom's unless the density has a maximum there."], "values": {"mean_charges_e": {"Ti": 1.51, "Rh": -1.19, "Zn": 0.23}, "charges_of_unlike_sites_e": {"Rh1": -1.15, "Rh2": -1.23}, "mean_basin_volumes_Å3": {"Ti": 9.2, "Rh": 18.9, "Zn": 11.9}}, "structure": {"cell": {"a": 4.327, "c": 21.258}, "sites": [["Ti", "3a", 0, 0, 0], ["Ti", "6c", 0, 0, 0.2451], ["Rh", "6c", 0, 0, 0.1216], ["Rh", "6c", 0, 0, 0.3719], ["Zn", "3b", 0, 0, 0.5]], "relaxed_in": "r²SCAN", "starting_structure": "a guess, made by putting other elements into a known structure and scaling its cell"}, "ground_state": {"method": "r²SCAN", "program": "our DFT code", "energy_above_hull_meV_per_atom": 27, "magnetic_order": "none"}, "run_times": {"this_property": ["Our DFT code, r²SCAN single point with Bader charges (8 atoms, 864 k-points): 26 s on 4 vCPUs (Intel Xeon)."]}}